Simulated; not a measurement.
{"formula": "Rb2Pt3ZrS6", "space_group": "Fmmm", "property": "orbital make-up of the electronic states", "method": {"name": "r²SCAN, with Löwdin's projections of the states", "program": "our DFT code", "known_error": "In our tests on 61 crystals, our DFT code and VASP agreed within 0.05 eV on a centre and 1 point on a share nine times in ten, but another choice of orbitals often changes a share by 10 to 60% of itself, and typically moves a centre by 0.1 eV, or by 0.3 for an early metal's d and 0.7 for a metal's p."}, "notes": ["Our DFT code projects the states on free atoms' orbitals, made orthogonal by Löwdin's method, and our own script averages over energy, so counts and shares are approximate.", "A shell's centre is the mean energy of the middle 80% of its filled states, over all its element's atoms, and its marks are the means around their 10% and 90% points. Its count includes its share of the bonds, so a formally empty shell has one too.", "Energies are from the valence-band top, and states are counted down to −12 eV, or −17 for Rb 4p, Zr 4d and S 3p. A shell may have gaps between its marks, so its centre is a mean and needn't be a level. Weight in a distant band can pull a mark far out, and the centre too.", "The shares of the highest filled and the lowest empty state are means over any states that are degenerate with them. Those within 0.3 eV can differ, since a flatter band nearby can outweigh that state.", "The rest of the states lies in shells that aren't named, such as most elements' outer s, or in no orbital, as between the atoms. Most metals' empty p shells aren't projected on, so their neighbours' counts and shares take in part of that weight.", "These states are calculated without spin–orbit coupling, which would split Pt 5d and Rb 4p.", "The remaining notes are on the crystal's structure and ground state.", "The gap in r²SCAN is typically 20 to 30% too narrow, by our tests."], "values": {"filled_shells": {"Rb 4p": {"electrons_per_atom": 6.0, "centre_eV": -11.04, "lower_mark_eV": -11.3, "upper_mark_eV": -10.8}, "Pt 5d": {"electrons_per_atom": 8.6, "centre_eV": -2.78, "lower_mark_eV": -5.4, "upper_mark_eV": -0.7}, "Zr 4d": {"electrons_per_atom": 2.7, "centre_eV": null, "lower_mark_eV": null, "upper_mark_eV": -1.0}, "S 3p": {"electrons_per_atom": 4.6, "centre_eV": -3.3, "lower_mark_eV": -5.7, "upper_mark_eV": -0.9}}, "shares_within_0.3_eV_of_the_valence_band_top_percent": {"Pt 5d": 51, "S 3p": 41, "Zr 4d": 2, "the rest": 6}, "shares_within_0.3_eV_of_the_conduction_band_bottom_percent": {"Zr 4d": 59, "S 3p": 8, "Pt 5d": 2, "the rest": 31}, "shares_of_the_highest_filled_state_percent": {"S 3p": 61, "Pt 5d": 35, "Zr 4d": 3, "the rest": 1}, "shares_of_the_lowest_empty_state_percent": {"Zr 4d": 60, "S 3p": 8, "the rest": 31}}, "structure": {"cell": {"a": 9.703, "b": 14.538, "c": 16.835}, "sites": [["Rb", "8f", 0.25, 0.25, 0.25], ["Rb", "8h", 0, 0.1729, 0], ["Pt", "8g", 0.3327, 0, 0], ["Pt", "16n", 0.1666, 0, 0.1638], ["Zr", "8i", 0, 0, 0.3333], ["S", "16m", 0, 0.1057, 0.2077], ["S", "32p", 0.1832, 0.1068, 0.3963]], "relaxed_in": "r²SCAN", "starting_structure": "a guess, made by putting other elements into another crystal's structure, and relaxing or resizing it with learned potentials"}, "ground_state": {"method": "r²SCAN", "program": "our DFT code", "energy_above_hull_meV_per_atom": 0, "magnetic_order": "none"}, "notes_on_the_results": {"notes": ["Part of Zr 4d lies far down, among the s bands, which pull its lower mark down to −10.2 eV, and can pull its centre too, which comes out at −3.43 eV, so neither is given as a value.", "The highest energy at which Rb 4p holds most of the states is −10.68 eV, and the next band begins 4.15 eV above that."]}, "run_times": {"this_property": ["Our DFT code, r²SCAN single point with density of states (24 atoms, 4×4×4 k-mesh, 8×8×8 k-mesh for the density of states): 95 s on 16 vCPUs (Intel Xeon)."]}}